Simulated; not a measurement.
{"material": "Pa-3 RuTe₂(100) on C2/c Y₂SiO₅(10-1)", "family": "junctions of semiconductors and insulators", "design": {"substrate": "Y2SiO5", "film": "RuTe2", "fit": 1}, "method": "One abrupt interface between two stoichiometric slabs in vacuum, at 0 K, with the film strained to the substrate. Indices are on the axes of each space group's standard setting. Each crystal was relaxed beforehand in r²SCAN+rVV10 in VASP. The learned potential PET-MAD ranked its faces and endings, and with D3 chose the arrangement, and but for magnetic metals and some other magnets set the film's thinning and inner displacements and each slab's far face, which DFT holds as they are. r²SCAN+rVV10 in our DFT code (PAW, 480 eV, dipole correction) relaxed up to 6 Å on each side of the interface, and the same atoms of each slab alone, for up to three pairs of endings. The values are those of the pair with the highest work of separation less the cost of its two cuts, which is the potential's less what the bare slabs gain in DFT. Band edges are those of the unstrained bulk crystals in HSE06, plus any spin–orbit shift from r²SCAN in VASP, lined up by the atoms' potentials in each slab's middle, and followed to the interface along any field there.", "check_against_measurements": {"summary": "The valence offsets were compared with published measurements on 103 pairs, whatever face was measured, and the conduction offsets on 40, many of them derived from measured gaps. They were 0.91 and 0.93 eV off (root mean square). Half of the valence offsets were within 0.38 eV, but 19 missed by over 1 eV, and the worst by 3.9 eV. Sorted afterwards, those with a face that is said to be made neutral by a partly filled plane, or with a warning of a field, did no better than predicting no change, and those with a gap of over 6 eV were about 1.2 eV off. The work and the dipole are unchecked. About a fifth of the library was added after this comparison: most of its magnets, ordered alloys and semimetals, every crystal of over 24 atoms, and those with Pr, Nd or a noble gas.", "properties": {"valence offset": {"bar": "missed, with a mean error in a change of 0.92 eV, against a bar of 0.35 and 1.76 for predicting no change", "least_change_taken_as_resolved": "0.95 eV"}, "conduction offset": {"bar": "missed, with a mean error in a change of 0.70 eV, against a bar of 0.35 and 1.42 for predicting no change", "least_change_taken_as_resolved": "0.95 eV"}}}, "known_limit": "Our DFT code often warns that a k-mesh, which is shifted off Γ, lacks the crystal's symmetry. For 107 bulk crystals with that warning, the HSE06 gaps were within 0.1 eV of VASP's. Its effect on the slabs is untested.", "warnings": ["Only those faces of Y₂SiO₅ that have small cells were tried, so it may have one of lower energy.", "Nothing tests how far the two crystals would react in time, or whether this interface could be grown. Other faces, endings or oxygen contents can give very different values."], "substrate": {"formula": "Y2SiO5", "space_group": "C2/c", "lattice_lengths_A": [14.412, 6.704, 10.377], "face": "(10-1)", "cells_in_the_ending": 1, "outer_planes_before_relaxing": "O₄, Y₂ at 0.4 Å, Si₂O₂ at 1.0 Å, Y₂O₂ at 1.7 Å", "on_the_relaxed_bare_face": "each element's outermost atom lies at a depth of 0.0 Å for O, 0.7 Å for Y and 0.8 Å for Si", "hse06_gap_eV": 6.56, "r2scan_rvv10_gap_without_spin_orbit_coupling_eV": 5.42, "spin_orbit_coupling_included": true, "bare_ionisation_energy_eV": 8.19, "bare_electron_affinity_eV": 1.63}, "film": {"formula": "RuTe2", "space_group": "Pa-3", "lattice_lengths_A": [6.417, 6.417, 6.417], "face": "(100)", "cells_in_the_ending": 1, "outer_planes_before_relaxing": "Te₂, Ru₂ at 0.8 Å, Te₂ at 1.6 Å", "on_the_relaxed_bare_face": "each element's outermost atom lies at a depth of 0.0 Å for Te and 0.9 Å for Ru", "note": "The lattice lengths are the unstrained crystal's, and the bare levels the strained film's.", "hse06_gap_eV": 0.7, "r2scan_rvv10_gap_without_spin_orbit_coupling_eV": 0.26, "spin_orbit_coupling_included": true, "bare_ionisation_energy_eV": 5.6, "bare_electron_affinity_eV": 4.9}, "fit": "2 cells of RuTe₂(100) on 1 of Y₂SiO₅(10-1), with [010] along [010], in 83.7 Å² and 212 atoms; the film is strained by +4.5% and −2.7% in the plane and −0.1% along its normal", "values": {"valence_offset_eV": 2.46, "conduction_offset_eV": -3.4, "work_of_separation_J_per_m2": 0.61, "shortest_distance_across_A": 2.35, "interface_dipole_eV": -0.13, "alignment": "straddling (type I), with the lower conduction edge in RuTe₂ and the higher valence edge in RuTe₂"}, "standard_errors": {}, "definitions": {"valence_offset_eV": "The film's valence edge less the substrate's.", "conduction_offset_eV": "The film's conduction edge less the substrate's.", "work_of_separation_J_per_m2": "The energy to part the interface into two relaxed slabs, with the film still strained.", "shortest_distance_across_A": "The shortest distance between an atom of the substrate and one of the film.", "interface_dipole_eV": "How far joining raises the film's levels against the substrate's, from where a common vacuum level puts them."}, "search": ["the learned potential PET-MAD, with D3's dispersion, relaxed 32 placings of 2 pairs of endings, and has a work of separation of 0.67 J/m² for this one", "Y₂SiO₅ ends, before relaxing and in one cell of its face, in O₄, Y₂ at 0.4 Å, Si₂O₂ at 1.0 Å, Y₂O₂ at 1.7 Å", "RuTe₂ ends, before relaxing and in one cell of its face, in Te₂, Ru₂ at 0.8 Å, Te₂ at 1.6 Å"], "other_endings": ["in the same DFT with Y₂SiO₅ ending in O₂, Y₂O₂ at 0.4 Å, Si₂O₂ at 1.2 Å, Y₂O₂ at 1.8 Å, which ranks 0.26 J/m² behind: valence offset +2.00 eV, conduction offset −3.86 eV, dipole +0.43 eV and work of separation 0.47 J/m², with a bare ionisation energy of 7.17 eV for Y₂SiO₅ and Ru–O nearest across (its joined cell's furthest atom, of O, moved 0.47 Å)"], "bonding": "shortest distance across 2.35 Å (Ru–O, the film's atom first); contacts within 1.17 times their covalent radii and 0.7 Å of both atoms' shortest: Ru–O 3.6 per nm² at 2.35–2.45 Å, Te–Y 7.2 per nm² at 3.17–3.72 Å", "structure": {"cell_A": [[6.704, 0.0, 0.0], [0.0, 12.488, 0.0], [0.0, 0.0, 56.0]], "symbols": "O O O O Y Y O O Si Si Y Y O O O O O O O O Y Y Si Si O O Y Y O O O O O O O O Y Y O O Si Si Y Y O O O O O O O O Y Y Si Si O O Y Y O O O O O O O O Y Y O O Si Si Y Y O O O O O O O O Y Y Si Si O O Y Y O O O O O O O O Y Y O O Si Si Y Y O O O O O O O O Y Y Si Si O O Y Y O O O O Te Te Ru Ru Te Te Te Te Ru Ru Te Te Te Te Ru Ru Te Te Te Te Ru Ru Te Te Te Te Ru Ru Te Te Te Te Ru Ru Te Te Te Te Ru Ru Te Te Te Te Ru Ru Te Te Te Te Ru Ru Te Te Te Te Ru Ru Te Te Te Te Ru Ru Te Te Te Te Ru Ru Te Te Te Te Ru Ru Te Te Te Te Ru Ru Te Te", "substrate_atoms": 128, "positions_from_the_learned_potential_A": [[1.58, 6.9, 7.18], [1.78, 0.65, 7.18], [0.39, 9.42, 7.02], [2.98, 3.18, 7.04], [1.71, 4.81, 7.74], [1.65, 11.05, 7.74], [3.74, 10.59, 7.97], [6.33, 4.35, 7.97], [0.77, 8.1, 7.88], [2.59, 1.86, 7.89], [5.97, 2.32, 8.69], [4.08, 8.55, 8.69], [1.82, 8.75, 9.01], [1.52, 2.51, 9.01], [3.91, 1.32, 8.73], [6.14, 7.56, 8.71], [6.33, 0.09, 9.38], [3.73, 6.33, 9.38], [1.38, 5.3, 9.96], [1.97, 11.54, 9.95], [4.23, 11.78, 9.78], [5.83, 5.54, 9.78], [2.75, 5.92, 10.62], [0.6, 12.17, 10.61], [5.97, 3.35, 10.57], [4.09, 9.59, 10.57], [1.71, 9.34, 11.15], [1.65, 3.1, 11.15], [3.37, 4.61, 11.35], [6.68, 10.86, 11.34], [2.44, 7.16, 11.58], [0.92, 0.92, 11.58], [4.31, 12.09, 12.1], [5.74, 5.85, 12.1], [3.34, 2.12, 12.39], [0.01, 8.36, 12.39], [4.99, 9.9, 12.58], [5.06, 3.65, 12.58], [0.65, 3.32, 13.06], [2.7, 9.57, 13.06], [3.96, 0.81, 13.13], [6.09, 7.05, 13.13], [2.5, 7.41, 13.8], [0.85, 1.17, 13.8], [5.29, 1.43, 13.87], [4.77, 7.67, 13.87], [0.44, 6.56, 14.28], [2.91, 0.32, 14.28], [2.91, 5.28, 14.48], [0.44, 11.52, 14.48], [4.77, 10.41, 14.88], [5.29, 4.16, 14.88], [0.85, 4.43, 14.95], [2.5, 10.67, 14.95], [6.09, 11.03, 15.62], [3.96, 4.79, 15.62], [2.7, 8.52, 15.69], [0.65, 2.27, 15.69], [5.06, 1.94, 16.17], [4.99, 8.19, 16.17], [0.01, 9.72, 16.37], [3.34, 3.47, 16.37], [5.72, 12.25, 16.62], [4.33, 6.0, 16.62], [0.98, 4.72, 17.2], [2.37, 10.96, 17.2], [6.7, 7.25, 17.45], [3.36, 1.0, 17.45], [1.64, 2.53, 17.64], [1.71, 8.78, 17.64], [4.0, 8.45, 18.12], [6.06, 2.2, 18.12], [0.61, 5.93, 18.2], [2.74, 12.18, 18.2], [5.86, 0.05, 18.87], [4.2, 6.29, 18.87], [1.94, 6.56, 18.94], [1.41, 0.31, 18.94], [3.79, 11.69, 19.34], [6.27, 5.44, 19.34], [6.27, 10.4, 19.54], [3.79, 4.16, 19.54], [1.41, 3.05, 19.94], [1.94, 9.29, 19.94], [4.2, 9.55, 20.02], [5.86, 3.31, 20.02], [2.74, 3.67, 20.69], [0.61, 9.91, 20.69], [6.06, 1.16, 20.76], [4.0, 7.4, 20.76], [1.71, 7.07, 21.24], [1.64, 0.82, 21.24], [3.36, 2.36, 21.42], [6.68, 8.59, 21.42], [2.37, 4.91, 21.64], [0.95, 11.1, 21.73], [4.31, 9.81, 22.27], [5.74, 3.59, 22.26], [3.34, 12.35, 22.47], [0.09, 6.09, 22.65], [4.97, 7.64, 22.71], [5.06, 1.39, 22.68], [0.7, 1.06, 23.26], [2.64, 7.45, 23.2], [3.91, 11.03, 23.23], [6.04, 4.78, 23.29], [2.29, 5.23, 23.87], [0.79, 11.39, 24.04], [5.23, 11.66, 23.98], [4.68, 5.46, 23.9], [0.29, 4.28, 24.52], [2.88, 10.57, 24.41], [2.9, 3.22, 24.45], [0.41, 9.31, 25.0], [4.76, 8.12, 24.98], [5.27, 1.95, 24.9], [0.9, 2.11, 25.15], [2.48, 8.38, 25.15], [5.9, 8.79, 25.98], [3.94, 2.64, 25.54], [2.73, 6.25, 25.68], [0.32, 0.08, 25.91], [4.97, 12.17, 26.17], [4.8, 5.9, 26.15], [6.36, 7.46, 26.82], [3.05, 1.32, 25.97], [5.21, 10.04, 26.76], [4.43, 3.72, 26.66], [5.0, 12.09, 48.98], [6.51, 8.97, 48.98], [0.63, 6.7, 48.03], [4.17, 9.82, 48.03], [3.21, 7.43, 47.45], [1.6, 10.56, 47.44], [4.97, 10.55, 45.76], [6.54, 7.43, 45.76], [0.72, 9.77, 44.98], [4.09, 6.65, 44.98], [3.22, 9.0, 44.17], [1.59, 12.12, 44.17], [4.94, 12.12, 42.59], [6.57, 9.0, 42.59], [0.73, 6.64, 41.78], [4.08, 9.76, 41.78], [3.21, 7.41, 40.96], [1.59, 10.53, 40.96], [4.95, 10.53, 39.39], [6.57, 7.41, 39.39], [0.73, 9.76, 38.57], [4.08, 6.64, 38.57], [3.22, 9.0, 37.76], [1.59, 12.12, 37.76], [4.94, 12.12, 36.18], [6.57, 9.0, 36.18], [0.73, 6.64, 35.37], [4.08, 9.76, 35.37], [3.21, 7.41, 34.55], [1.59, 10.53, 34.55], [4.98, 10.55, 33.01], [6.55, 7.41, 32.98], [0.75, 9.76, 32.18], [4.07, 6.63, 32.15], [3.23, 9.01, 31.4], [1.61, 12.11, 31.42], [5.04, 12.04, 29.86], [6.61, 8.96, 29.79], [0.68, 6.61, 29.01], [4.11, 9.72, 29.11], [3.11, 7.49, 28.32], [1.71, 10.51, 28.18], [5.0, 5.84, 48.98], [6.51, 2.73, 48.98], [0.63, 0.46, 48.03], [4.17, 3.58, 48.03], [3.21, 1.19, 47.45], [1.6, 4.31, 47.44], [4.97, 4.31, 45.76], [6.54, 1.19, 45.76], [0.72, 3.52, 44.98], [4.09, 0.4, 44.98], [3.22, 2.75, 44.17], [1.59, 5.87, 44.17], [4.94, 5.87, 42.59], [6.57, 2.75, 42.59], [0.73, 0.4, 41.78], [4.08, 3.52, 41.78], [3.21, 1.16, 40.96], [1.59, 4.29, 40.96], [4.95, 4.29, 39.39], [6.57, 1.16, 39.39], [0.73, 3.52, 38.57], [4.08, 0.4, 38.57], [3.22, 2.75, 37.76], [1.59, 5.87, 37.76], [4.94, 5.87, 36.18], [6.57, 2.75, 36.18], [0.73, 0.4, 35.37], [4.08, 3.52, 35.37], [3.21, 1.16, 34.55], [1.59, 4.29, 34.55], [4.95, 4.3, 32.98], [6.56, 1.19, 32.99], [0.72, 3.52, 32.13], [4.09, 0.41, 32.19], [3.21, 2.78, 31.34], [1.56, 5.87, 31.32], [4.92, 5.81, 29.75], [6.55, 2.71, 29.68], [0.8, 0.3, 29.09], [3.96, 3.46, 28.95], [3.15, 1.1, 28.4], [1.52, 4.26, 28.05]], "relaxed_positions_A": [[1.58, 6.9, 7.18], [1.78, 0.65, 7.18], [0.39, 9.42, 7.02], [2.98, 3.18, 7.04], [1.71, 4.81, 7.74], [1.65, 11.05, 7.74], [3.74, 10.59, 7.97], [6.33, 4.35, 7.97], [0.77, 8.1, 7.88], [2.59, 1.86, 7.89], [5.97, 2.32, 8.69], [4.08, 8.55, 8.69], [1.82, 8.75, 9.01], [1.52, 2.51, 9.01], [3.91, 1.32, 8.73], [6.14, 7.56, 8.71], [6.33, 0.09, 9.38], [3.73, 6.33, 9.38], [1.38, 5.3, 9.96], [1.97, 11.54, 9.95], [4.23, 11.78, 9.78], [5.83, 5.54, 9.78], [2.75, 5.92, 10.62], [0.6, 12.17, 10.61], [5.97, 3.35, 10.57], [4.09, 9.59, 10.57], [1.71, 9.34, 11.15], [1.65, 3.1, 11.15], [3.37, 4.61, 11.35], [6.68, 10.86, 11.34], [2.44, 7.16, 11.58], [0.92, 0.92, 11.58], [4.31, 12.09, 12.1], [5.74, 5.85, 12.1], [3.34, 2.12, 12.39], [0.01, 8.36, 12.39], [4.99, 9.9, 12.58], [5.06, 3.65, 12.58], [0.65, 3.32, 13.06], [2.7, 9.57, 13.06], [3.96, 0.81, 13.13], [6.09, 7.05, 13.13], [2.5, 7.41, 13.8], [0.85, 1.17, 13.8], [5.29, 1.43, 13.87], [4.77, 7.67, 13.87], [0.44, 6.56, 14.28], [2.91, 0.32, 14.28], [2.91, 5.28, 14.48], [0.44, 11.52, 14.48], [4.77, 10.41, 14.88], [5.29, 4.16, 14.88], [0.85, 4.43, 14.95], [2.5, 10.67, 14.95], [6.09, 11.03, 15.62], [3.96, 4.79, 15.62], [2.7, 8.52, 15.69], [0.65, 2.27, 15.69], [5.06, 1.94, 16.17], [4.99, 8.19, 16.17], [0.01, 9.72, 16.37], [3.34, 3.47, 16.37], [5.72, 12.25, 16.62], [4.33, 6.0, 16.62], [0.98, 4.72, 17.2], [2.37, 10.96, 17.2], [6.7, 7.25, 17.45], [3.36, 1.0, 17.45], [1.64, 2.53, 17.64], [1.71, 8.78, 17.64], [4.0, 8.45, 18.12], [6.06, 2.2, 18.12], [0.61, 5.93, 18.2], [2.74, 12.18, 18.2], [5.86, 0.05, 18.87], [4.2, 6.29, 18.87], [1.94, 6.56, 18.94], [1.41, 0.31, 18.94], [3.79, 11.69, 19.34], [6.27, 5.44, 19.34], [6.27, 10.4, 19.54], [3.79, 4.16, 19.54], [1.41, 3.05, 19.94], [1.94, 9.29, 19.94], [4.2, 9.55, 20.02], [5.86, 3.31, 20.02], [2.74, 3.67, 20.69], [0.61, 9.91, 20.69], [6.06, 1.16, 20.76], [4.0, 7.4, 20.76], [1.71, 7.07, 21.24], [1.64, 0.82, 21.24], [3.36, 2.35, 21.42], [6.68, 8.59, 21.42], [2.37, 4.92, 21.63], [0.94, 11.1, 21.74], [4.3, 9.8, 22.26], [5.75, 3.59, 22.25], [3.35, 12.34, 22.44], [0.09, 6.1, 22.63], [4.97, 7.64, 22.72], [5.05, 1.39, 22.68], [0.69, 1.04, 23.25], [2.64, 7.47, 23.2], [3.9, 11.03, 23.22], [6.04, 4.79, 23.28], [2.28, 5.25, 23.87], [0.79, 11.4, 24.08], [5.24, 11.64, 23.97], [4.68, 5.49, 23.88], [0.28, 4.31, 24.52], [2.88, 10.56, 24.4], [2.9, 3.26, 24.39], [0.41, 9.33, 25.08], [4.77, 8.11, 25.0], [5.29, 1.98, 24.86], [0.9, 2.11, 25.12], [2.49, 8.37, 25.16], [5.89, 8.79, 26.03], [3.92, 2.61, 25.47], [2.75, 6.24, 25.69], [0.25, 0.1, 25.94], [4.88, 12.15, 26.15], [4.82, 5.86, 26.14], [6.36, 7.45, 26.88], [3.03, 1.25, 25.76], [5.14, 10.02, 26.82], [4.38, 3.69, 26.62], [5.01, 12.17, 48.97], [6.52, 9.05, 48.97], [0.64, 6.78, 48.02], [4.18, 9.9, 48.02], [3.22, 7.52, 47.43], [1.61, 10.64, 47.43], [4.99, 10.64, 45.75], [6.55, 7.52, 45.75], [0.73, 9.85, 44.97], [4.1, 6.73, 44.97], [3.23, 9.08, 44.16], [1.61, 12.2, 44.16], [4.96, 12.2, 42.58], [6.58, 9.08, 42.58], [0.74, 6.72, 41.77], [4.09, 9.84, 41.76], [3.23, 7.49, 40.95], [1.61, 10.61, 40.95], [4.96, 10.61, 39.37], [6.58, 7.49, 39.37], [0.74, 9.85, 38.56], [4.1, 6.73, 38.56], [3.23, 9.08, 37.75], [1.61, 12.2, 37.75], [4.96, 12.2, 36.17], [6.58, 9.08, 36.17], [0.74, 6.72, 35.36], [4.09, 9.84, 35.35], [3.23, 7.49, 34.54], [1.61, 10.61, 34.54], [4.98, 10.62, 33.0], [6.57, 7.48, 32.95], [0.76, 9.84, 32.15], [4.08, 6.72, 32.13], [3.26, 9.1, 31.35], [1.62, 12.19, 31.39], [5.07, 12.13, 29.87], [6.62, 9.05, 29.76], [0.66, 6.71, 28.94], [4.15, 9.82, 29.05], [3.09, 7.6, 28.3], [1.75, 10.64, 28.18], [5.01, 5.93, 48.97], [6.52, 2.81, 48.97], [0.64, 0.54, 48.02], [4.18, 3.66, 48.02], [3.22, 1.27, 47.43], [1.61, 4.4, 47.43], [4.99, 4.39, 45.75], [6.55, 1.27, 45.75], [0.73, 3.6, 44.97], [4.1, 0.49, 44.97], [3.23, 2.84, 44.16], [1.61, 5.96, 44.16], [4.96, 5.96, 42.58], [6.58, 2.84, 42.58], [0.74, 0.48, 41.77], [4.09, 3.6, 41.76], [3.23, 1.25, 40.95], [1.61, 4.37, 40.95], [4.96, 4.37, 39.37], [6.58, 1.25, 39.37], [0.74, 3.6, 38.56], [4.1, 0.48, 38.56], [3.23, 2.84, 37.75], [1.61, 5.96, 37.75], [4.96, 5.96, 36.17], [6.58, 2.84, 36.17], [0.74, 0.48, 35.36], [4.09, 3.6, 35.35], [3.23, 1.25, 34.54], [1.61, 4.37, 34.54], [4.95, 4.38, 32.96], [6.58, 1.27, 32.98], [0.73, 3.61, 32.12], [4.12, 0.49, 32.2], [3.23, 2.85, 31.33], [1.56, 5.95, 31.28], [4.91, 5.9, 29.69], [6.56, 2.8, 29.67], [0.82, 0.4, 29.08], [3.99, 3.54, 28.94], [3.23, 1.15, 28.41], [1.54, 4.34, 28.02]], "largest_force_eV_per_A": 0.039}, "run_times": ["structure search with the learned potential PET-MAD and D3 (212 atoms): 742 s on 16 vCPUs (AMD EPYC).", "r²SCAN+rVV10 potentials and edges of a bulk crystal in our DFT code, 2 runs (12 to 32 atoms): 9 to 22 s each on 16 vCPUs (AMD EPYC, Intel Xeon).", "HSE06 band edges of a bulk crystal in our DFT code (32 atoms): 7 s on 60 vCPUs (AMD EPYC).", "HSE06 band edges of a bulk crystal in our DFT code (12 atoms): 16 s on 16 vCPUs (Intel Xeon).", "r²SCAN+rVV10 relaxation of a slab in our DFT code, 6 runs (84 to 212 atoms): 147 to 3,886 s each on 16 vCPUs (AMD EPYC, Intel Xeon).", "r²SCAN+rVV10 single point of a slab in our DFT code, 5 runs (84 to 212 atoms): 68 to 551 s each on 16 vCPUs (Intel Xeon)."]}